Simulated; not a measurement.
{"formula": "Y4SnSb2", "space_group": "I-42d", "property": "magnetic ground state among collinear orders", "method": {"name": "r²SCAN+rVV10", "program": "dft", "known_error": "On metals with no moment on V to Ni or in an f shell in our tests, it told rightly whether a magnet has a net moment or is an antiferromagnet in 4 of 7, gave moments to 7 of 18 that have no magnetic order, and made weak magnets' moments several times too large. Its competing phases and elements may have used any of our builds. Put on one zero, their energies agreed within 0.13 meV per atom in nine of ten, but about one magnetic run in fifty ended in another state."}, "notes": ["The moments are spins alone, and a site's is that within a sphere whose radius is about 0.4 of its atom's shortest bond.", "The values with spin–orbit coupling rest on a further run, with no atom moved and the spins started along c. All the others leave it out.", "The polarisation is averaged over about 0.1 eV."], "caution": "Some of these results are doubtful; see the notes after them.", "structure": {"cell": {"a": 9.203, "c": 9.229}, "sites": [["Y", "16e", 0.0713, 0.1789, 0.3025], ["Sn", "4a", 0, 0, 0], ["Sb", "8d", 0.3765, 0.25, 0.125]], "relaxed_in": "r²SCAN+rVV10", "starting_structure": "a guess, made by putting other elements into another crystal's structure, and relaxing or resizing it with learned potentials"}, "values": {"magnetic_order": "ferromagnetic", "kind_of_order_is_decided_in_this_method": true, "net_moment_μB_per_formula_unit": 1.96, "magnetisation_T": 0.12, "site_moments_μB": {"Y": 0.24, "Sn": -0.06, "Sb": -0.04}, "spin_polarisation_at_fermi_level_percent": 72, "with_spin_orbit": {"sizes_of_spin_moments_μB": {"Y": 0.24}, "net_spin_moment_μB_per_formula_unit": 1.99}, "without_it_on_the_same_k_points": {"sizes_of_spin_moments_μB": {"Y": 0.24}, "net_spin_moment_μB_per_formula_unit": 1.98}, "list_of_orders": [{"order": "parallel spins", "energy_meV_per_magnetic_atom": 0}, {"order": "no moments", "energy_meV_per_magnetic_atom": 18.9}]}, "ground_state": {"method": "r²SCAN+rVV10", "program": "dft", "energy_above_hull_meV_per_atom": 45}, "notes_on_the_results": {"notes": ["By their coarse meshes of k-points, the list's energies can be several meV off.", "DFT often gives a metal weak moments that the real one lacks, so this one's may not be real.", "This is the lowest state found from nine collinear starts. The list's distances and energies, per Y, are from rougher runs with fewer k-points, on the structure relaxed from parallel spins. With the two compared states relaxed and with the full k-points, the best other state lies 17.3 meV per Y higher.", "The minority spin has a gap of 0.27 eV, with the Fermi level within 0.05 eV of its upper edge."]}}